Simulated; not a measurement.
{"formula": "Ca4Zn3F14", "space_group": "P-62m", "property": "phonon spectrum", "method": {"name": "harmonic phonons by finite displacements in r²SCAN", "program": "Our DFT code for the forces and phonopy 4.13 for the interpolation, with our own scripts for the force constants and sums", "known_error": "In our tests of r²SCAN, 11 of 136 crystals with a measured structure had an imaginary mode, and in 7 crystals whose lowest mode was at 20i to 73i cm⁻¹, VASP's lay within 9 cm⁻¹ of it."}, "notes": ["The force constants are from frozen waves at 4 distinct wavevectors, on a superlattice that is at least 12 Å across.", "The LO–TO splitting is from Born charges and ε∞ found by perturbation theory in our DFT code with r²SCAN.", "The optical frequencies at Γ are without the shift of the longitudinal modes.", "The zone's boundary is listed only where a wave doubles the cell.", "The dispersion's lines are in the reciprocal axes of the conventional cell, and run from Γ up to the wave that doubles the primitive cell. A point with * is interpolated, which is least sure for the lowest branches, and can make a real mode imaginary. At ζ = 0 the longitudinal modes have their shift for that direction. A mode with * that lies below the lowest calculated one may be the interpolation's own error.", "A negative frequency is an imaginary one.", "The remaining notes are on the crystal's structure and ground state.", "The gap of a halide in r²SCAN is typically 25 to 35% too narrow, by our tests."], "caution": "Some of these results are doubtful; see the notes after them.", "structure": {"cell": {"a": 6.436, "c": 6.964}, "sites": [["Ca", "2c", "1/3", "2/3", 0], ["Ca", "2e", 0, 0, 0.2288], ["Zn", "3g", 0.4128, 0, 0.5], ["F", "2d", "1/3", "2/3", 0.5], ["F", "3f", 0.7365, 0, 0], ["F", "3g", 0.7671, 0, 0.5], ["F", "6i", 0.3862, 0, 0.2192]], "relaxed_in": "r²SCAN", "starting_structure": "a guess, made by putting other elements into another crystal's structure, and relaxing or resizing it with learned potentials"}, "values": {"has_imaginary_modes": true, "most_imaginary_frequency_cm-1": -49, "most_imaginary_at": "A", "highest_frequency_cm-1": 544, "optical_frequencies_at_gamma_cm-1": [-12, 86, 97, 103, 103, 106, 106, 117, 117, 124, 148, 151, 151, 157, 181, 181, 186, 188, 188, 191, 194, 194, 203, 203, 206, 208, 208, 219, 219, 229, 229, 248, 252, 258, 258, 262, 262, 275, 280, 280, 304, 306, 311, 311, 324, 324, 337, 342, 345, 382, 382, 393, 416, 416, 432, 450, 515, 515, 524, 524], "highest_longitudinal_frequency_at_gamma_cm-1": 544, "frequencies_at_zone_boundary_cm-1": {"A": [-49, 58, 58, 83, 83, 89, 99, 107, 107, 122, 124, 139, 139, 140, 140, 157, 165, 165, 169, 169, 171, 187, 187, 204, 207, 207, 211, 211, 216, 216, 219, 219, 229, 229, 247, 247, 260, 273, 273, 275, 275, 286, 286, 310, 310, 310, 310, 327, 329, 334, 334, 338, 361, 364, 390, 445, 445, 464, 512, 515, 515, 523, 523], "M": [-38, -16, 58, 68, 85, 89, 98, 105, 118, 118, 128, 129, 130, 131, 139, 146, 157, 164, 167, 174, 183, 187, 190, 192, 192, 201, 201, 207, 215, 215, 221, 225, 230, 233, 243, 248, 260, 268, 269, 277, 287, 290, 295, 299, 304, 310, 325, 326, 341, 342, 358, 381, 384, 409, 417, 418, 423, 423, 431, 519, 523, 535, 538], "L": [-18, 27, 52, 63, 85, 92, 106, 107, 108, 114, 137, 137, 139, 144, 145, 152, 159, 166, 169, 171, 175, 181, 184, 196, 198, 200, 201, 206, 207, 212, 216, 230, 238, 242, 242, 254, 259, 265, 266, 270, 284, 297, 300, 302, 303, 314, 323, 323, 329, 333, 343, 356, 357, 382, 393, 396, 449, 467, 478, 519, 522, 534, 536]}, "dispersion_cm-1": {"(ζ, 0, 0)": {"ζ = 0": [-12, 0, 0, 0, 86, 97, 103, 106, 106, 107, 117, 124, 136, 148, 151, 151, 157, 181, 186, 188, 188, 191, 194, 194, 203, 203, 205, 206, 208, 219, 219, 223, 229, 248, 252, 258, 258, 262, 262, 275, 275, 280, 300, 303, 306, 311, 311, 324, 337, 342, 345, 380, 382, 393, 416, 416, 420, 432, 450, 515, 524, 524, 544], "ζ = 1/4*": [-31, 42, 46, 58, 71, 80, 101, 110, 114, 117, 124, 128, 135, 142, 149, 155, 164, 167, 169, 173, 176, 185, 192, 196, 198, 199, 200, 205, 210, 221, 222, 224, 226, 243, 245, 252, 255, 265, 272, 273, 290, 293, 296, 302, 306, 310, 314, 328, 340, 341, 345, 381, 390, 398, 414, 417, 417, 429, 444, 517, 524, 527, 543], "ζ = 1/2": [-38, -16, 58, 68, 85, 89, 98, 105, 118, 118, 128, 129, 130, 131, 139, 146, 157, 164, 167, 174, 183, 187, 190, 192, 192, 201, 201, 207, 215, 215, 221, 225, 230, 233, 243, 248, 260, 268, 269, 277, 287, 290, 295, 299, 304, 310, 325, 326, 341, 342, 358, 381, 384, 409, 417, 418, 423, 423, 431, 519, 523, 535, 538]}, "(ζ, ζ, 0)": {"ζ = 0": [-12, 0, 0, 0, 86, 97, 103, 106, 106, 107, 117, 124, 136, 148, 151, 151, 157, 181, 186, 188, 188, 191, 194, 194, 203, 203, 205, 206, 208, 219, 219, 223, 229, 248, 252, 258, 258, 262, 262, 275, 275, 280, 300, 303, 306, 311, 311, 324, 337, 342, 345, 380, 382, 393, 416, 416, 420, 432, 450, 515, 524, 524, 544], "ζ = 1/3*": [-54, 25, 25, 43, 43, 100, 102, 102, 115, 125, 127, 127, 132, 132, 143, 156, 167, 167, 184, 184, 185, 185, 190, 192, 193, 201, 201, 204, 204, 220, 220, 220, 230, 230, 250, 250, 258, 258, 268, 273, 285, 285, 291, 300, 306, 306, 327, 327, 339, 343, 375, 375, 381, 410, 421, 421, 421, 425, 425, 517, 526, 536, 536], "ζ = 1/2": [-38, -16, 58, 68, 85, 89, 98, 105, 118, 118, 128, 129, 130, 131, 139, 146, 157, 164, 167, 174, 183, 187, 190, 192, 192, 201, 201, 207, 215, 215, 221, 225, 230, 233, 243, 248, 260, 268, 269, 277, 287, 290, 295, 299, 304, 310, 325, 326, 341, 342, 358, 381, 384, 409, 417, 418, 423, 423, 431, 519, 523, 535, 538]}, "(0, 0, ζ)": {"ζ = 0": [-12, 0, 0, 0, 97, 103, 103, 106, 106, 108, 117, 117, 124, 148, 151, 151, 173, 181, 181, 188, 188, 191, 193, 194, 194, 203, 203, 206, 208, 208, 219, 219, 229, 229, 249, 252, 258, 258, 262, 262, 280, 280, 303, 306, 311, 311, 318, 324, 324, 342, 345, 382, 382, 383, 393, 416, 416, 450, 515, 515, 515, 524, 524], "ζ = 1/4*": [-37, 36, 36, 66, 93, 93, 95, 109, 110, 110, 122, 122, 123, 150, 150, 160, 174, 174, 176, 176, 180, 188, 190, 190, 202, 205, 205, 208, 213, 213, 218, 218, 236, 240, 240, 241, 266, 266, 269, 269, 281, 281, 282, 309, 309, 314, 319, 319, 332, 338, 350, 356, 356, 375, 392, 434, 434, 458, 514, 515, 515, 524, 524], "ζ = 1/2": [-49, 58, 58, 83, 83, 89, 99, 107, 107, 122, 124, 139, 139, 140, 140, 157, 165, 165, 169, 169, 171, 187, 187, 204, 207, 207, 211, 211, 216, 216, 219, 219, 229, 229, 247, 247, 260, 273, 273, 275, 275, 286, 286, 310, 310, 310, 310, 327, 329, 334, 334, 338, 361, 364, 390, 445, 445, 464, 512, 515, 515, 523, 523]}}, "density_of_states": {"bin_width_cm-1": 40, "percent_of_modes": [1, 5, 7, 11, 14, 13, 10, 11, 8, 5, 4, 3, 2, 5], "percent_imaginary": 1.5}, "mean_frequency_cm-1": null, "zero_point_energy_meV_per_atom": null, "vibrational_entropy_J_per_K_mol_atoms": null, "isochoric_heat_capacity_J_per_K_mol_atoms": null}, "ground_state": {"method": "r²SCAN", "program": "our DFT code", "energy_above_hull_meV_per_atom": 46, "magnetic_order": "none"}, "notes_on_the_results": {"notes": ["There are imaginary modes at 4 of the 4 wavevectors that were calculated. The lowest calculated mode is 49i cm⁻¹ at A. It has 100% of its kinetic energy on F. F moves furthest. So the crystal would distort at 0 K, unless zero-point motion prevents it. Heat can make such a structure stable, which harmonic phonons can't show.", "The sums over the modes don't count as values, since they need every mode to be real. With every imaginary mode, which is 1.5% of all, taken as a real one of the same size, the sums over the zone give a mean frequency of 247 cm⁻¹, a zero-point energy of 46.0 meV per atom, and at 298 K an entropy of 26.5 and a heat capacity of 21.7 J/(K·mol of atoms)."]}, "run_times": {"this_property": ["Our DFT code, r²SCAN single point, 17 runs (21 atoms, 48 k-points): 25 to 36 s each on 4 vCPUs (Intel Xeon), summing to 9.4 min.", "Our DFT code, r²SCAN single point, 46 runs (42 atoms, 24 k-points): 9 to 60 s each on 16 vCPUs, summing to 19 min.", "Our DFT code, r²SCAN DFPT permittivity and Born charges with their ground state (21 atoms, 4×4×4 k-mesh, further k-points of its own for the field's response): 14 s on 16 vCPUs (Intel Xeon).", "phonopy, phonon spectrum and thermal properties from given force constants (21 atoms): 4 s on 4 vCPUs (AMD EPYC).", "phonopy, phonon density of states from given force constants (21 atoms): 2 s on 4 vCPUs (AMD EPYC).", "phonopy, phonon dispersion from given force constants (21 atoms): 1 s on 4 vCPUs (AMD EPYC).", "Together these used 5.7 vCPU-hours."]}}